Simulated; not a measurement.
{"material": "R3m ZrCl₂(0001) on F-43m CdSe(110)", "family": "junctions of semiconductors and insulators", "design": {"substrate": "CdSe F-43m", "film": "ZrCl2", "fit": 1}, "method": "One abrupt interface between two stoichiometric slabs in vacuum, at 0 K, with the film strained to the substrate. Indices are on the axes of each space group's standard setting. Each crystal was relaxed beforehand in r²SCAN+rVV10 in VASP. The learned potential PET-MAD ranked its faces and endings, and with D3 chose the arrangement, and but for magnetic metals and some other magnets set the film's thinning and inner displacements and each slab's far face, which DFT holds as they are. r²SCAN+rVV10 in our DFT code (PAW, 480 eV, dipole correction) relaxed up to 6 Å on each side of the interface, and the same atoms of each slab alone, for up to three pairs of endings. The values are those of the pair with the highest work of separation less the cost of its two cuts, which is the potential's less what the bare slabs gain in DFT. Band edges are those of the unstrained bulk crystals in HSE06, plus any spin–orbit shift from r²SCAN in VASP, lined up by the atoms' potentials in each slab's middle, and followed to the interface along any field there.", "check_against_measurements": {"summary": "The valence offsets were compared with published measurements on 103 pairs, whatever face was measured, and the conduction offsets on 40, many of them derived from measured gaps. They were 0.91 and 0.93 eV off (root mean square). Half of the valence offsets were within 0.38 eV, but 19 missed by over 1 eV, and the worst by 3.9 eV. Sorted afterwards, those with a face that is said to be made neutral by a partly filled plane, or with a warning of a field, did no better than predicting no change, and those with a gap of over 6 eV were about 1.2 eV off. The work and the dipole are unchecked. About a fifth of the library was added after this comparison: most of its magnets, ordered alloys and semimetals, every crystal of over 24 atoms, and those with Pr, Nd or a noble gas.", "properties": {"valence offset": {"bar": "missed, with a mean error in a change of 0.92 eV, against a bar of 0.35 and 1.76 for predicting no change", "least_change_taken_as_resolved": "0.95 eV"}, "conduction offset": {"bar": "missed, with a mean error in a change of 0.70 eV, against a bar of 0.35 and 1.42 for predicting no change", "least_change_taken_as_resolved": "0.95 eV"}}}, "known_limit": "Our DFT code often warns that a k-mesh, which is shifted off Γ, lacks the crystal's symmetry. For 107 bulk crystals with that warning, the HSE06 gaps were within 0.1 eV of VASP's. Its effect on the slabs is untested.", "warnings": ["Nothing tests how far the two crystals would react in time, or whether this interface could be grown. Other faces, endings or oxygen contents can give very different values."], "caution": "Some of these results are doubtful; see the notes after them.", "substrate": {"formula": "CdSe", "space_group": "F-43m", "lattice_lengths_A": [6.111, 6.111, 6.111], "face": "(110)", "cells_in_the_ending": 1, "outer_planes_before_relaxing": "CdSe, CdSe at 2.2 Å", "on_the_relaxed_bare_face": "each element's outermost atom lies at a depth of 0.0 Å for Se and 0.7 Å for Cd", "hse06_gap_eV": 1.39, "r2scan_rvv10_gap_without_spin_orbit_coupling_eV": 1.01, "spin_orbit_coupling_included": true, "bare_ionisation_energy_eV": 6.18, "bare_electron_affinity_eV": 4.79}, "film": {"formula": "ZrCl2", "space_group": "R3m", "lattice_lengths_A": [3.389, 3.389, 19.423], "face": "(0001)", "cells_in_the_ending": 1, "outer_planes_before_relaxing": "Cl, Zr at 1.7 Å", "on_the_relaxed_bare_face": "each element's outermost atom lies at a depth of 0.0 Å for Cl and 1.7 Å for Zr", "note": "The lattice lengths are the unstrained crystal's, and the bare levels the strained film's.", "hse06_gap_eV": 1.37, "r2scan_rvv10_gap_without_spin_orbit_coupling_eV": 1.02, "spin_orbit_coupling_included": true, "bare_ionisation_energy_eV": 4.34, "bare_electron_affinity_eV": 2.97}, "fit": "8 cells of ZrCl₂(0001) on 3 of CdSe(110), with [10-10] along [001], in 79.2 Å² and 162 atoms; the film is strained by +4.1% and −4.4% in the plane and +0.3% along its normal", "values": {"valence_offset_eV": 1.59, "conduction_offset_eV": 1.56, "work_of_separation_J_per_m2": 0.19, "shortest_distance_across_A": 3.5, "interface_dipole_eV": -0.25, "alignment": "a broken gap (type III), with the lower conduction edge in CdSe and the higher valence edge in ZrCl₂"}, "standard_errors": {"valence_offset_eV": 0.2, "conduction_offset_eV": 0.2, "interface_dipole_eV": 0.2}, "definitions": {"valence_offset_eV": "The film's valence edge less the substrate's.", "conduction_offset_eV": "The film's conduction edge less the substrate's.", "work_of_separation_J_per_m2": "The energy to part the interface into two relaxed slabs, with the film still strained.", "shortest_distance_across_A": "The shortest distance between an atom of the substrate and one of the film.", "interface_dipole_eV": "How far joining raises the film's levels against the substrate's, from where a common vacuum level puts them.", "standard_errors": "Rough allowances for tied endings, a field in a slab, charge in r²SCAN's bands or a semimetal's gap on the k-mesh. They aren't statistical, and leave out the method's own error."}, "search": ["the learned potential PET-MAD, with D3's dispersion, relaxed 32 placings, and has a work of separation of 0.21 J/m² for this one", "CdSe ends, before relaxing and in one cell of its face, in CdSe, CdSe at 2.2 Å", "ZrCl₂ ends, before relaxing and in one cell of its face, in Cl, Zr at 1.7 Å"], "other_endings": [], "bonding": "shortest distance across 3.50 Å (Cl–Se, the film's atom first); contacts within 1.17 times their covalent radii and 0.7 Å of both atoms' shortest: none", "structure": {"cell_A": [[0.0, 6.111, 0.0], [-12.963, 0.0, 0.0], [0.0, 0.0, 61.44]], "symbols": "Cd Se Cd Se Cd Se Cd Se Cd Se Cd Se Cd Se Cd Se Cd Se Cd Se Cd Se Cd Se Cd Se Cd Se Cd Se Cd Se Cd Se Cd Se Cd Se Cd Se Cd Se Cd Se Cd Se Cd Se Cd Se Cd Se Cd Se Cd Se Cd Se Cd Se Cd Se Cd Se Cd Se Cl Zr Cl Cl Zr Cl Cl Zr Cl Cl Zr Cl Cl Zr Cl Cl Zr Cl Cl Zr Cl Cl Zr Cl Cl Zr Cl Cl Zr Cl Cl Zr Cl Cl Zr Cl Cl Zr Cl Cl Zr Cl Cl Zr Cl Cl Zr Cl Cl Zr Cl Cl Zr Cl Cl Zr Cl Cl Zr Cl Cl Zr Cl Cl Zr Cl Cl Zr Cl Cl Zr Cl Cl Zr Cl Cl Zr Cl Cl Zr Cl Cl Zr Cl Cl Zr Cl Cl Zr Cl Cl Zr Cl Cl Zr Cl", "substrate_atoms": 66, "positions_from_the_learned_potential_A": [[-8.64, 0.48, 7.51], [-6.48, 1.69, 6.77], [-6.48, 3.07, 9.0], [-8.64, 4.6, 9.17], [-8.64, 0.04, 11.33], [-6.48, 1.57, 11.24], [-6.48, 3.06, 13.43], [-8.64, 4.58, 13.43], [-8.64, 0.0, 15.59], [-6.48, 1.53, 15.59], [-6.48, 3.06, 17.75], [-8.64, 4.58, 17.75], [-8.64, 0.0, 19.91], [-6.48, 1.53, 19.91], [-6.48, 3.06, 22.07], [-8.64, 4.58, 22.07], [-8.64, 0.04, 24.17], [-6.48, 1.57, 24.27], [-6.48, 3.08, 26.49], [-8.64, 4.6, 26.33], [-8.64, 0.48, 27.99], [-6.48, 1.7, 28.71], [-4.32, 0.48, 7.51], [-2.15, 1.69, 6.77], [-2.16, 3.07, 9.0], [-4.32, 4.6, 9.17], [-4.32, 0.04, 11.33], [-2.16, 1.57, 11.24], [-2.16, 3.06, 13.43], [-4.32, 4.58, 13.43], [-4.32, 0.0, 15.59], [-2.16, 1.53, 15.59], [-2.16, 3.06, 17.75], [-4.32, 4.58, 17.75], [-4.32, 0.0, 19.91], [-2.16, 1.53, 19.91], [-2.16, 3.06, 22.07], [-4.32, 4.58, 22.07], [-4.31, 0.04, 24.17], [-2.16, 1.57, 24.27], [-2.16, 3.07, 26.5], [-4.32, 4.6, 26.33], [-4.33, 0.47, 27.98], [-2.16, 1.66, 28.71], [-12.96, 0.48, 7.51], [-10.8, 1.69, 6.77], [-10.8, 3.07, 9.0], [-12.96, 4.6, 9.17], [-12.96, 0.04, 11.33], [-10.8, 1.57, 11.24], [-10.8, 3.06, 13.43], [0.0, 4.58, 13.43], [0.0, 0.0, 15.59], [-10.8, 1.53, 15.59], [-10.8, 3.06, 17.75], [0.0, 4.58, 17.75], [0.0, 0.0, 19.91], [-10.8, 1.53, 19.91], [-10.8, 3.06, 22.07], [0.0, 4.58, 22.07], [-12.96, 0.05, 24.17], [-10.8, 1.57, 24.27], [-10.8, 3.07, 26.49], [-0.0, 4.59, 26.32], [-12.96, 0.46, 27.98], [-10.81, 1.68, 28.71], [-5.15, 3.17, 54.67], [-5.15, 1.17, 52.94], [-5.14, 3.17, 51.22], [-5.15, 1.21, 48.21], [-3.53, 2.26, 46.49], [-3.53, 4.26, 44.77], [-3.53, 2.22, 41.71], [-5.15, 3.28, 39.99], [-3.53, 2.22, 38.27], [-5.15, 3.31, 35.26], [-5.16, 1.32, 33.54], [-5.15, 3.31, 31.82], [-8.39, 3.17, 54.67], [-8.39, 1.17, 52.94], [-8.39, 3.17, 51.22], [-8.39, 1.21, 48.21], [-6.77, 2.26, 46.49], [-6.77, 4.26, 44.77], [-6.77, 2.22, 41.71], [-8.39, 3.28, 39.99], [-6.77, 2.22, 38.27], [-8.4, 3.31, 35.27], [-8.4, 1.32, 33.54], [-8.4, 3.3, 31.81], [-6.77, 0.12, 54.67], [-6.77, 4.23, 52.94], [-6.77, 0.11, 51.22], [-6.77, 4.26, 48.21], [-5.15, 5.32, 46.49], [-5.15, 1.2, 44.77], [-5.15, 5.28, 41.71], [-6.77, 0.23, 39.99], [-5.15, 5.27, 38.27], [-6.78, 0.25, 35.26], [-6.78, 4.35, 33.54], [-6.78, 0.24, 31.84], [-11.63, 3.17, 54.67], [-11.63, 1.17, 52.94], [-11.63, 3.17, 51.22], [-11.63, 1.21, 48.21], [-10.01, 2.26, 46.49], [-10.01, 4.26, 44.77], [-10.01, 2.22, 41.71], [-11.63, 3.28, 39.99], [-10.01, 2.22, 38.27], [-11.64, 3.31, 35.26], [-11.64, 1.32, 33.53], [-11.65, 3.32, 31.82], [-10.01, 0.12, 54.67], [-10.01, 4.23, 52.94], [-10.01, 0.11, 51.22], [-10.01, 4.26, 48.21], [-8.39, 5.32, 46.49], [-8.39, 1.2, 44.77], [-8.39, 5.28, 41.71], [-10.01, 0.23, 39.99], [-8.39, 5.27, 38.27], [-10.02, 0.25, 35.26], [-10.02, 4.36, 33.54], [-10.01, 0.24, 31.83], [-1.9, 3.17, 54.67], [-1.91, 1.17, 52.94], [-1.9, 3.17, 51.22], [-1.91, 1.21, 48.21], [-0.29, 2.26, 46.49], [-0.29, 4.26, 44.77], [-0.29, 2.22, 41.71], [-1.91, 3.28, 39.99], [-0.29, 2.22, 38.27], [-1.91, 3.31, 35.26], [-1.92, 1.32, 33.53], [-1.91, 3.32, 31.83], [-0.28, 0.12, 54.67], [-0.29, 4.23, 52.94], [-0.28, 0.11, 51.22], [-0.29, 4.26, 48.21], [-11.63, 5.32, 46.49], [-11.63, 1.2, 44.77], [-11.63, 5.28, 41.71], [-0.29, 0.23, 39.99], [-11.63, 5.27, 38.27], [-0.3, 0.26, 35.26], [-0.29, 4.38, 33.54], [-0.29, 0.26, 31.81], [-3.53, 0.12, 54.67], [-3.53, 4.23, 52.94], [-3.52, 0.11, 51.22], [-3.53, 4.26, 48.21], [-1.91, 5.32, 46.49], [-1.91, 1.2, 44.77], [-1.91, 5.28, 41.71], [-3.53, 0.23, 39.99], [-1.91, 5.27, 38.27], [-3.53, 0.26, 35.26], [-3.54, 4.37, 33.54], [-3.54, 0.25, 31.82]], "relaxed_positions_A": [[-8.64, 0.48, 7.51], [-6.48, 1.69, 6.77], [-6.48, 3.07, 9.0], [-8.64, 4.6, 9.17], [-8.64, 0.04, 11.33], [-6.48, 1.57, 11.24], [-6.48, 3.06, 13.43], [-8.64, 4.58, 13.43], [-8.64, 0.0, 15.59], [-6.48, 1.53, 15.59], [-6.48, 3.06, 17.75], [-8.64, 4.58, 17.75], [-8.64, 0.0, 19.91], [-6.48, 1.53, 19.91], [-6.48, 3.06, 22.07], [-8.64, 4.58, 22.07], [-8.64, 0.04, 24.19], [-6.48, 1.57, 24.26], [-6.48, 3.07, 26.47], [-8.64, 4.61, 26.35], [-8.64, 0.46, 28.04], [-6.48, 1.72, 28.71], [-4.32, 0.48, 7.51], [-2.15, 1.69, 6.77], [-2.16, 3.07, 9.0], [-4.32, 4.6, 9.17], [-4.32, 0.04, 11.33], [-2.16, 1.57, 11.24], [-2.16, 3.06, 13.43], [-4.32, 4.58, 13.43], [-4.32, 0.0, 15.59], [-2.16, 1.53, 15.59], [-2.16, 3.06, 17.75], [-4.32, 4.58, 17.75], [-4.32, 0.0, 19.91], [-2.16, 1.53, 19.91], [-2.16, 3.06, 22.07], [-4.32, 4.58, 22.07], [-4.32, 0.04, 24.19], [-2.16, 1.57, 24.26], [-2.16, 3.07, 26.49], [-4.32, 4.6, 26.35], [-4.33, 0.46, 28.04], [-2.16, 1.68, 28.71], [-12.96, 0.48, 7.51], [-10.8, 1.69, 6.77], [-10.8, 3.07, 9.0], [-12.96, 4.6, 9.17], [-12.96, 0.04, 11.33], [-10.8, 1.57, 11.24], [-10.8, 3.06, 13.43], [0.0, 4.58, 13.43], [0.0, 0.0, 15.59], [-10.8, 1.53, 15.59], [-10.8, 3.06, 17.75], [0.0, 4.58, 17.75], [0.0, 0.0, 19.91], [-10.8, 1.53, 19.91], [-10.8, 3.06, 22.07], [0.0, 4.58, 22.07], [-12.96, 0.04, 24.19], [-10.8, 1.57, 24.26], [-10.8, 3.07, 26.48], [0.0, 4.6, 26.35], [-12.96, 0.45, 28.05], [-10.8, 1.7, 28.71], [-5.15, 3.13, 54.69], [-5.16, 1.13, 52.97], [-5.15, 3.13, 51.25], [-5.16, 1.16, 48.23], [-3.54, 2.22, 46.51], [-3.53, 4.21, 44.79], [-3.53, 2.18, 41.73], [-5.16, 3.24, 40.01], [-3.53, 2.17, 38.3], [-5.15, 3.28, 35.27], [-5.16, 1.28, 33.56], [-5.15, 3.29, 31.84], [-8.39, 3.13, 54.69], [-8.4, 1.13, 52.97], [-8.39, 3.13, 51.25], [-8.4, 1.16, 48.23], [-6.78, 2.22, 46.51], [-6.77, 4.21, 44.79], [-6.78, 2.18, 41.73], [-8.4, 3.24, 40.01], [-6.77, 2.17, 38.3], [-8.4, 3.28, 35.27], [-8.4, 1.28, 33.56], [-8.4, 3.28, 31.83], [-6.77, 0.07, 54.69], [-6.78, 4.18, 52.97], [-6.77, 0.07, 51.25], [-6.78, 4.22, 48.23], [-5.16, 5.27, 46.51], [-5.15, 1.16, 44.79], [-5.16, 5.24, 41.73], [-6.78, 0.18, 40.01], [-5.15, 5.23, 38.3], [-6.78, 0.23, 35.27], [-6.78, 4.33, 33.56], [-6.78, 0.21, 31.86], [-11.64, 3.13, 54.69], [-11.64, 1.13, 52.97], [-11.63, 3.13, 51.25], [-11.64, 1.16, 48.23], [-10.02, 2.22, 46.51], [-10.02, 4.21, 44.79], [-10.02, 2.18, 41.73], [-11.64, 3.24, 40.01], [-10.02, 2.17, 38.3], [-11.64, 3.29, 35.27], [-11.64, 1.28, 33.55], [-11.64, 3.3, 31.85], [-10.01, 0.07, 54.69], [-10.02, 4.18, 52.97], [-10.01, 0.07, 51.25], [-10.02, 4.22, 48.23], [-8.4, 5.27, 46.51], [-8.4, 1.16, 44.79], [-8.4, 5.24, 41.73], [-10.02, 0.18, 40.01], [-8.4, 5.23, 38.3], [-10.02, 0.23, 35.27], [-10.02, 4.33, 33.56], [-10.01, 0.22, 31.85], [-1.91, 3.13, 54.69], [-1.91, 1.13, 52.97], [-1.91, 3.13, 51.25], [-1.91, 1.16, 48.23], [-0.29, 2.22, 46.51], [-0.29, 4.21, 44.79], [-0.29, 2.18, 41.73], [-1.92, 3.24, 40.01], [-0.29, 2.17, 38.3], [-1.91, 3.29, 35.27], [-1.92, 1.29, 33.55], [-1.91, 3.3, 31.85], [-0.29, 0.07, 54.69], [-0.29, 4.18, 52.97], [-0.29, 0.07, 51.25], [-0.29, 4.22, 48.23], [-11.64, 5.27, 46.51], [-11.64, 1.16, 44.79], [-11.64, 5.24, 41.73], [-0.29, 0.18, 40.01], [-11.64, 5.23, 38.3], [-0.3, 0.24, 35.27], [-0.29, 4.34, 33.56], [-0.29, 0.24, 31.82], [-3.53, 0.07, 54.69], [-3.53, 4.18, 52.97], [-3.53, 0.07, 51.25], [-3.53, 4.22, 48.23], [-1.92, 5.27, 46.51], [-1.91, 1.16, 44.79], [-1.91, 5.24, 41.73], [-3.54, 0.18, 40.01], [-1.91, 5.23, 38.3], [-3.53, 0.24, 35.27], [-3.54, 4.34, 33.56], [-3.54, 0.23, 31.83]], "largest_force_eV_per_A": 0.016}, "notes_on_the_results": {"warnings": ["In r²SCAN's narrower gaps the two crystals' bands overlap, so charge that passes between them may make the offsets too small."]}, "run_times": ["structure search with the learned potential PET-MAD and D3 (162 atoms): 207 s on 16 vCPUs (AMD EPYC).", "r²SCAN+rVV10 potentials and edges of a bulk crystal in our DFT code, 2 runs (2 to 3 atoms): 5 to 6 s each on 16 vCPUs (AMD EPYC, Intel Xeon).", "HSE06 band edges of a bulk crystal in our DFT code, 2 runs (2 to 3 atoms): 11 to 15 s each on 16 vCPUs (Intel Xeon).", "r²SCAN+rVV10 relaxation of a slab in our DFT code, 3 runs (66 to 162 atoms): 65 to 2,040 s each on 16 vCPUs (AMD EPYC, Intel Xeon).", "r²SCAN+rVV10 single point of a slab in our DFT code, 3 runs (66 to 162 atoms): 60 to 222 s each on 16 vCPUs (AMD EPYC, Intel Xeon)."]}